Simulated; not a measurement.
{"material": "P2₁/c As₂S₃(010) on I-42m Cu₂ZnSiTe₄(110)", "family": "junctions of semiconductors and insulators", "design": {"substrate": "Cu2ZnSiTe4", "film": "As2S3", "fit": 1}, "method": "One abrupt interface between two stoichiometric slabs in vacuum, at 0 K, with the film strained to the substrate. Indices are on the axes of each space group's standard setting. Each crystal was relaxed beforehand in r²SCAN+rVV10 in VASP. The learned potential PET-MAD ranked its faces and endings, and with D3 chose the arrangement, and but for magnetic metals and some other magnets set the film's thinning and inner displacements and each slab's far face, which DFT holds as they are. r²SCAN+rVV10 in our DFT code (PAW, 480 eV, dipole correction) relaxed up to 6 Å on each side of the interface, and the same atoms of each slab alone, for up to three pairs of endings. The values are those of the pair with the highest work of separation less the cost of its two cuts, which is the potential's less what the bare slabs gain in DFT. Band edges are those of the unstrained bulk crystals in HSE06, plus any spin–orbit shift from r²SCAN in VASP, lined up by the atoms' potentials in each slab's middle, and followed to the interface along any field there.", "check_against_measurements": {"summary": "The valence offsets were compared with published measurements on 103 pairs, whatever face was measured, and the conduction offsets on 40, many of them derived from measured gaps. They were 0.91 and 0.93 eV off (root mean square). Half of the valence offsets were within 0.38 eV, but 19 missed by over 1 eV, and the worst by 3.9 eV. Sorted afterwards, those with a face that is said to be made neutral by a partly filled plane, or with a warning of a field, did no better than predicting no change, and those with a gap of over 6 eV were about 1.2 eV off. The work and the dipole are unchecked. About a fifth of the library was added after this comparison: most of its magnets, ordered alloys and semimetals, every crystal of over 24 atoms, and those with Pr, Nd or a noble gas.", "properties": {"valence offset": {"bar": "missed, with a mean error in a change of 0.92 eV, against a bar of 0.35 and 1.76 for predicting no change", "least_change_taken_as_resolved": "0.95 eV"}, "conduction offset": {"bar": "missed, with a mean error in a change of 0.70 eV, against a bar of 0.35 and 1.42 for predicting no change", "least_change_taken_as_resolved": "0.95 eV"}}}, "known_limit": "Our DFT code often warns that a k-mesh, which is shifted off Γ, lacks the crystal's symmetry. For 107 bulk crystals with that warning, the HSE06 gaps were within 0.1 eV of VASP's. Its effect on the slabs is untested.", "warnings": ["Nothing tests how far the two crystals would react in time, or whether this interface could be grown. Other faces, endings or oxygen contents can give very different values."], "caution": "Some of these results are doubtful; see the notes after them.", "substrate": {"formula": "Cu2ZnSiTe4", "space_group": "I-42m", "lattice_lengths_A": [5.952, 5.952, 11.845], "face": "(110)", "cells_in_the_ending": 1, "outer_planes_before_relaxing": "CuTe, ZnSiTe₂ at 2.1 Å (the cut goes through a plane of Cu₂Te₂, and leaves it partly filled, with CuTe)", "on_the_relaxed_bare_face": "each element's outermost atom lies at a depth of 0.0 Å for Te, 0.8 Å for Cu, 2.1 Å for Si and 2.8 Å for Zn", "hse06_gap_eV": 0.88, "r2scan_rvv10_gap_without_spin_orbit_coupling_eV": 0.5, "spin_orbit_coupling_included": true, "bare_ionisation_energy_eV": 5.13, "bare_electron_affinity_eV": 4.25}, "film": {"formula": "As2S3", "space_group": "P2_1/c", "lattice_lengths_A": [4.258, 9.609, 12.206], "face": "(010)", "cells_in_the_ending": 1, "outer_planes_before_relaxing": "S₂, As₂S at 0.9 Å, As₂S at 2.0 Å, S₂ at 2.7 Å", "on_the_relaxed_bare_face": "each element's outermost atom lies at a depth of 0.0 Å for S and 0.7 Å for As", "note": "The lattice lengths are the unstrained crystal's, and the bare levels the strained film's.", "hse06_gap_eV": 2.7, "r2scan_rvv10_gap_without_spin_orbit_coupling_eV": 2.06, "spin_orbit_coupling_included": true, "bare_ionisation_energy_eV": 6.34, "bare_electron_affinity_eV": 3.64}, "fit": "2 cells of As₂S₃(010) on 2 of Cu₂ZnSiTe₄(110), with [100] along [1-10], in 99.7 Å² and 176 atoms; the film is strained by +3.3% and −1.2% in the plane and −0.3% along its normal", "values": {"valence_offset_eV": -1.63, "conduction_offset_eV": 0.2, "work_of_separation_J_per_m2": 0.39, "shortest_distance_across_A": 2.28, "interface_dipole_eV": -0.42, "alignment": "straddling (type I), with the lower conduction edge in Cu₂ZnSiTe₄ and the higher valence edge in Cu₂ZnSiTe₄"}, "standard_errors": {}, "definitions": {"valence_offset_eV": "The film's valence edge less the substrate's.", "conduction_offset_eV": "The film's conduction edge less the substrate's.", "work_of_separation_J_per_m2": "The energy to part the interface into two relaxed slabs, with the film still strained.", "shortest_distance_across_A": "The shortest distance between an atom of the substrate and one of the film.", "interface_dipole_eV": "How far joining raises the film's levels against the substrate's, from where a common vacuum level puts them."}, "search": ["the learned potential PET-MAD, with D3's dispersion, relaxed 32 placings, and has a work of separation of 0.41 J/m² for this one", "Cu₂ZnSiTe₄ ends, before relaxing and in one cell of its face, in CuTe, ZnSiTe₂ at 2.1 Å (the cut goes through a plane of Cu₂Te₂, and leaves it partly filled, with CuTe)", "As₂S₃ ends, before relaxing and in one cell of its face, in S₂, As₂S at 0.9 Å, As₂S at 2.0 Å, S₂ at 2.7 Å"], "other_endings": [], "bonding": "shortest distance across 2.28 Å (S–Cu, the film's atom first); contacts within 1.17 times their covalent radii and 0.7 Å of both atoms' shortest: S–Cu 2.0 per nm² at 2.28 Å, As–Cu 1.0 per nm² at 2.41 Å", "structure": {"cell_A": [[4.876, 6.861, 0.0], [-9.656, 6.861, 0.0], [0.0, 0.0, 57.6]], "symbols": "Cu Te Zn Si Te Te Te Cu Cu Te Zn Si Te Te Te Cu Cu Te Zn Si Te Te Te Cu Cu Te Zn Si Te Te Te Cu Cu Te Zn Si Te Te Te Cu Cu Te Zn Si Te Te Te Cu Cu Te Zn Si Te Te Te Cu Cu Te Zn Si Te Te Te Cu Cu Te Zn Si Te Te Te Cu Cu Te Zn Si Te Te Te Cu Cu Te Zn Si Te Te Te Cu Cu Te Zn Si Te Te Te Cu S S As As S S As As S S S S As As S S As As S S S S As As S S As As S S S S As As S S As As S S S S As As S S As As S S S S As As S S As As S S S S As As S S As As S S S S As As S S As As S S", "substrate_atoms": 96, "positions_from_the_learned_potential_A": [[-5.42, 7.35, 7.53], [-3.2, 7.82, 6.75], [-6.77, 10.19, 9.55], [-2.46, 6.84, 8.88], [-7.26, 7.66, 9.08], [-4.56, 11.17, 8.68], [-3.57, 7.76, 11.01], [-3.73, 10.33, 10.95], [-5.94, 6.87, 11.12], [1.15, 4.33, 11.19], [-2.39, 6.86, 13.19], [2.44, 3.43, 13.19], [-4.79, 11.06, 13.19], [-7.15, 7.74, 13.19], [1.19, 4.32, 15.23], [-6.02, 6.86, 15.3], [-3.58, 10.29, 15.3], [-3.64, 7.75, 15.37], [2.44, 3.43, 17.4], [-2.39, 6.86, 17.4], [-7.22, 7.63, 17.4], [-4.71, 11.17, 17.4], [-3.64, 7.75, 19.44], [-3.58, 10.29, 19.51], [-6.02, 6.86, 19.51], [1.19, 4.32, 19.57], [-2.39, 6.86, 21.61], [2.44, 3.43, 21.61], [-4.79, 11.06, 21.61], [-7.15, 7.74, 21.61], [1.19, 4.32, 23.65], [-6.02, 6.86, 23.72], [-3.58, 10.29, 23.72], [-3.64, 7.75, 23.78], [2.44, 3.43, 25.82], [-2.39, 6.86, 25.82], [-7.22, 7.63, 25.82], [-4.71, 11.17, 25.82], [-3.66, 7.74, 27.84], [-3.54, 10.32, 27.94], [-6.17, 6.91, 28.07], [1.16, 4.34, 27.89], [-9.19, 6.62, 29.48], [2.39, 3.44, 29.91], [-4.76, 10.98, 30.09], [-7.04, 7.77, 30.32], [1.45, 4.59, 31.88], [-1.03, 4.63, 32.41], [1.84, 7.35, 7.53], [-0.81, 0.96, 6.75], [-4.38, 3.33, 9.55], [4.81, 6.84, 8.88], [0.01, 7.66, 9.08], [-2.17, 4.31, 8.68], [-1.18, 0.9, 11.01], [-1.34, 3.47, 10.95], [1.33, 6.87, 11.12], [-1.24, 11.19, 11.19], [-0.0, 0.0, 13.19], [0.05, 10.29, 13.19], [-2.4, 4.2, 13.19], [0.12, 7.74, 13.19], [-1.2, 11.18, 15.23], [1.24, 6.86, 15.3], [-1.2, 3.43, 15.3], [3.62, 7.75, 15.37], [-4.83, 3.43, 17.4], [4.88, 6.86, 17.4], [0.04, 7.63, 17.4], [-2.32, 4.31, 17.4], [-1.25, 0.89, 19.44], [-1.2, 3.43, 19.51], [1.24, 6.86, 19.51], [-6.08, 4.32, 19.57], [-0.0, 0.0, 21.61], [0.05, 10.29, 21.61], [-2.4, 4.2, 21.61], [0.12, 7.74, 21.61], [-6.08, 4.32, 23.65], [1.24, 6.86, 23.72], [-1.2, 3.43, 23.72], [-1.25, 0.89, 23.78], [-4.83, 3.43, 25.82], [-0.0, 0.0, 25.82], [0.04, 7.63, 25.82], [-2.32, 4.31, 25.82], [3.62, 7.75, 27.86], [-1.24, 3.49, 28.03], [1.14, 6.91, 28.04], [-6.04, 4.35, 27.89], [-1.95, 6.67, 29.5], [-0.09, 10.3, 30.0], [-2.42, 4.19, 30.22], [0.25, 7.79, 30.27], [-6.25, 4.54, 31.77], [-3.7, 10.45, 32.42], [1.45, 4.28, 50.85], [-3.9, 8.05, 50.77], [-0.71, 3.98, 50.16], [-3.46, 5.91, 50.07], [-7.39, 7.68, 49.89], [-1.35, 5.98, 49.13], [0.16, 0.77, 48.9], [-6.8, 5.72, 48.85], [-0.26, 2.92, 48.22], [-4.62, 5.99, 48.12], [-7.37, 8.15, 46.08], [-2.09, 4.4, 45.94], [-5.21, 8.43, 45.33], [-2.51, 6.52, 45.24], [-1.0, 1.32, 45.11], [-4.61, 6.46, 44.26], [-8.56, 8.23, 44.13], [-1.6, 3.29, 44.04], [-8.14, 6.1, 43.43], [-3.76, 3.01, 43.28], [1.52, 4.35, 41.29], [-3.75, 8.1, 41.14], [-0.64, 4.07, 40.56], [-3.33, 5.97, 40.44], [-7.27, 7.75, 40.32], [-1.22, 6.02, 39.47], [0.28, 0.83, 39.35], [-6.68, 5.79, 39.24], [-0.15, 2.96, 38.65], [-4.51, 6.07, 38.49], [-7.22, 8.35, 36.29], [-1.96, 4.45, 36.27], [-5.03, 8.51, 35.63], [-2.45, 6.56, 35.59], [-0.85, 1.39, 35.35], [-4.53, 6.53, 34.59], [-8.43, 8.3, 34.35], [-1.67, 3.31, 34.34], [-8.11, 6.08, 33.83], [-3.83, 3.0, 33.78], [-0.99, 0.85, 50.85], [-6.33, 4.62, 50.77], [1.72, 7.41, 50.16], [-1.02, 9.34, 50.07], [-4.96, 11.11, 49.89], [1.09, 9.41, 49.13], [2.6, 4.2, 48.9], [-4.36, 9.15, 48.85], [2.18, 6.35, 48.22], [-2.18, 9.42, 48.12], [-4.94, 11.58, 46.08], [0.35, 7.83, 45.94], [-2.77, 11.86, 45.33], [-0.07, 9.95, 45.24], [1.44, 4.75, 45.11], [-2.17, 9.9, 44.26], [-6.12, 11.66, 44.13], [0.84, 6.72, 44.04], [-5.7, 9.53, 43.43], [-1.32, 6.44, 43.28], [-0.92, 0.92, 41.29], [-6.19, 4.67, 41.14], [1.8, 7.5, 40.56], [-0.89, 9.4, 40.44], [-4.83, 11.18, 40.32], [1.21, 9.45, 39.47], [2.72, 4.26, 39.35], [-4.24, 9.22, 39.24], [2.28, 6.39, 38.65], [-2.08, 9.5, 38.49], [-4.95, 11.62, 36.45], [0.38, 7.8, 36.4], [-2.78, 11.94, 35.85], [-0.01, 9.97, 35.81], [1.53, 4.84, 35.49], [-2.16, 9.91, 34.95], [-6.09, 11.81, 34.43], [0.94, 6.83, 34.44], [-5.45, 9.65, 33.65], [-1.26, 6.58, 33.61]], "relaxed_positions_A": [[-5.42, 7.35, 7.53], [-3.2, 7.82, 6.75], [-6.77, 10.19, 9.55], [-2.46, 6.84, 8.88], [-7.26, 7.66, 9.08], [-4.56, 11.17, 8.68], [-3.57, 7.76, 11.01], [-3.73, 10.33, 10.95], [-5.94, 6.87, 11.12], [1.15, 4.33, 11.19], [-2.39, 6.86, 13.19], [2.44, 3.43, 13.19], [-4.79, 11.06, 13.19], [-7.15, 7.74, 13.19], [1.19, 4.32, 15.23], [-6.02, 6.86, 15.3], [-3.58, 10.29, 15.3], [-3.64, 7.75, 15.37], [2.44, 3.43, 17.4], [-2.39, 6.86, 17.4], [-7.22, 7.63, 17.4], [-4.71, 11.17, 17.4], [-3.64, 7.75, 19.44], [-3.58, 10.29, 19.51], [-6.02, 6.86, 19.51], [1.19, 4.32, 19.57], [-2.39, 6.86, 21.61], [2.44, 3.43, 21.61], [-4.79, 11.06, 21.61], [-7.15, 7.74, 21.61], [1.19, 4.32, 23.65], [-6.02, 6.86, 23.72], [-3.58, 10.29, 23.72], [-3.64, 7.75, 23.78], [2.44, 3.43, 25.82], [-2.39, 6.86, 25.82], [-7.22, 7.63, 25.82], [-4.71, 11.17, 25.82], [-3.67, 7.75, 27.85], [-3.55, 10.32, 27.94], [-6.14, 6.91, 28.05], [1.15, 4.36, 27.89], [-9.21, 6.65, 29.49], [2.39, 3.45, 29.9], [-4.78, 11.0, 30.09], [-7.04, 7.78, 30.3], [1.45, 4.6, 31.89], [-1.03, 4.62, 32.43], [1.84, 7.35, 7.53], [-0.81, 0.96, 6.75], [-4.38, 3.33, 9.55], [4.81, 6.84, 8.88], [0.01, 7.66, 9.08], [-2.17, 4.31, 8.68], [-1.18, 0.9, 11.01], [-1.34, 3.47, 10.95], [1.33, 6.87, 11.12], [-1.24, 11.19, 11.19], [0.0, 0.0, 13.19], [0.05, 10.29, 13.19], [-2.4, 4.2, 13.19], [0.12, 7.74, 13.19], [-1.2, 11.18, 15.23], [1.24, 6.86, 15.3], [-1.2, 3.43, 15.3], [3.62, 7.75, 15.37], [-4.83, 3.43, 17.4], [4.88, 6.86, 17.4], [0.04, 7.63, 17.4], [-2.32, 4.31, 17.4], [-1.25, 0.89, 19.44], [-1.2, 3.43, 19.51], [1.24, 6.86, 19.51], [-6.08, 4.32, 19.57], [0.0, 0.0, 21.61], [0.05, 10.29, 21.61], [-2.4, 4.2, 21.61], [0.12, 7.74, 21.61], [-6.08, 4.32, 23.65], [1.24, 6.86, 23.72], [-1.2, 3.43, 23.72], [-1.25, 0.89, 23.78], [-4.83, 3.43, 25.82], [0.0, 0.0, 25.82], [0.04, 7.63, 25.82], [-2.32, 4.31, 25.82], [3.61, 7.76, 27.86], [-1.24, 3.48, 28.02], [1.16, 6.91, 28.02], [-6.06, 4.36, 27.88], [-1.97, 6.66, 29.51], [-0.09, 10.31, 29.98], [-2.41, 4.18, 30.23], [0.25, 7.79, 30.24], [-6.23, 4.52, 31.78], [-3.73, 10.51, 32.42], [1.55, 4.32, 50.82], [-3.8, 8.1, 50.74], [-0.62, 4.03, 50.12], [-3.36, 5.96, 50.04], [-7.3, 7.73, 49.86], [-1.25, 6.02, 49.1], [0.26, 0.82, 48.86], [-6.7, 5.77, 48.82], [-0.16, 2.96, 48.19], [-4.52, 6.04, 48.09], [-7.28, 8.2, 46.05], [-1.99, 4.44, 45.91], [-5.11, 8.47, 45.3], [-2.41, 6.57, 45.2], [-0.9, 1.37, 45.08], [-4.51, 6.51, 44.23], [-8.46, 8.28, 44.1], [-1.5, 3.33, 44.01], [-8.04, 6.15, 43.39], [-3.66, 3.05, 43.25], [1.62, 4.4, 41.26], [-3.65, 8.14, 41.11], [-0.54, 4.12, 40.53], [-3.23, 6.02, 40.41], [-7.17, 7.8, 40.29], [-1.13, 6.07, 39.44], [0.38, 0.88, 39.32], [-6.58, 5.84, 39.21], [-0.06, 3.0, 38.62], [-4.42, 6.11, 38.46], [-7.21, 8.33, 36.32], [-1.98, 4.46, 36.25], [-5.03, 8.52, 35.65], [-2.45, 6.56, 35.59], [-0.85, 1.39, 35.39], [-4.53, 6.54, 34.59], [-8.45, 8.29, 34.38], [-1.68, 3.29, 34.33], [-8.11, 6.08, 33.82], [-3.85, 3.01, 33.75], [-0.89, 0.89, 50.82], [-6.24, 4.67, 50.74], [1.82, 7.46, 50.12], [-0.92, 9.39, 50.04], [-4.86, 11.16, 49.86], [1.19, 9.46, 49.1], [2.7, 4.25, 48.86], [-4.26, 9.2, 48.82], [2.27, 6.39, 48.19], [-2.08, 9.47, 48.09], [-4.84, 11.63, 46.05], [0.45, 7.87, 45.91], [-2.67, 11.9, 45.3], [0.03, 10.0, 45.2], [1.53, 4.8, 45.08], [-2.07, 9.94, 44.23], [-6.02, 11.71, 44.1], [0.94, 6.76, 44.01], [-5.6, 9.58, 43.39], [-1.22, 6.48, 43.25], [-0.82, 0.97, 41.26], [-6.09, 4.71, 41.11], [1.89, 7.55, 40.53], [-0.79, 9.45, 40.41], [-4.74, 11.23, 40.29], [1.31, 9.5, 39.44], [2.82, 4.31, 39.32], [-4.14, 9.27, 39.21], [2.38, 6.43, 38.62], [-1.98, 9.54, 38.46], [-4.96, 11.62, 36.45], [0.37, 7.8, 36.39], [-2.79, 11.92, 35.82], [-0.02, 9.96, 35.78], [1.51, 4.82, 35.5], [-2.18, 9.9, 34.92], [-6.11, 11.79, 34.41], [0.93, 6.81, 34.44], [-5.46, 9.67, 33.64], [-1.25, 6.57, 33.59]], "largest_force_eV_per_A": 0.03}, "notes_on_the_results": {"warnings": ["Cu₂ZnSiTe₄'s bare levels, and so the dipole, are those of its partly filled plane, and may be far from a real surface's. So may the line-up, where the crystals hardly bond.", "The joined cell has rearranged, moving an atom of Cu in Cu₂ZnSiTe₄ by 1.2 Å, and another search could end elsewhere."]}, "run_times": ["structure search with the learned potential PET-MAD and D3 (176 atoms): 269 s on 16 vCPUs (Intel Xeon).", "r²SCAN+rVV10 potentials and edges of a bulk crystal in our DFT code, 2 runs (8 to 20 atoms): 8 s each on 16 vCPUs (AMD EPYC).", "HSE06 band edges of a bulk crystal in our DFT code, 2 runs (8 to 20 atoms): 17 to 20 s each on 16 vCPUs (AMD EPYC).", "r²SCAN+rVV10 relaxation of a slab in our DFT code, 3 runs (80 to 176 atoms): 91 to 800 s each on 16 vCPUs (Intel Xeon).", "r²SCAN+rVV10 single point of a slab in our DFT code, 3 runs (80 to 176 atoms): 137 to 906 s each on 16 vCPUs (Intel Xeon)."]}